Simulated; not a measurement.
{"formula": "LaCu3S3", "space_group": "P-31m", "property": "infrared spectrum", "method": {"name": "r²SCAN, from the harmonic vibrations at Γ and the Born charges", "program": "dft", "known_error": "In our tests of r²SCAN on 200 measured infrared and Raman lines of 41 crystals, half of the frequencies were within 1.6% and nine in ten within 7%, soft ones worst, but no intensity was compared with a measurement."}, "notes": ["By symmetry, the optical modes are 4A1g + 7Eg, seen in Raman spectra alone; 4A2u + 6Eu, seen in infrared spectra alone; and 2A1u + 3A2g, seen in neither.", "Only a few kinds of bond are examined in naming a mode's motion, so it may also stretch others.", "The lines are at their harmonic, transverse frequencies. Stability away from Γ wasn't calculated. Intensities are areas, averaged over directions and for a mole of the formula as it's written. A relative one has the largest as 100, and is null where symmetry forbids the line. Brackets give the direction of the field that is absorbed. Only the main shares of the kinetic energy are given.", "The remaining notes are on the crystal's structure and ground state.", "r²SCAN puts Cu's and Ag's filled d levels too high, so such a compound's gap is typically 0.6 to 1.1 eV too narrow, and can close."], "caution": "Some of these results are doubtful; see the notes after them.", "structure": {"cell": {"a": 6.75, "c": 6.672}, "sites": [["La", "2c", "1/3", "2/3", 0], ["Cu", "6k", 0.34, 0, 0.3729], ["S", "6k", 0.3296, 0, 0.7318]], "relaxed_in": "r²SCAN", "starting_structure": "a guess, made by putting other elements into another crystal's structure, and relaxing or resizing it with learned potentials"}, "values": {"infrared_active_lines": 10, "strongest_line_cm-1": 207, "its_intensity_km_per_mol": 665, "total_intensity_km_per_mol": 1967, "highest_polar_longitudinal_frequency_cm-1": 303, "lines": [{"frequency_cm-1": 69, "symmetry": "Eg", "relative_intensity": null, "raman_active": true, "kinetic_energy": "Cu 83%, S 17%"}, {"frequency_cm-1": 85, "symmetry": "Eu (⊥ c)", "relative_intensity": 0, "raman_active": false, "kinetic_energy": "Cu 88%"}, {"frequency_cm-1": 88, "symmetry": "A2u (∥ c)", "relative_intensity": 1, "raman_active": false, "kinetic_energy": "Cu 90%"}, {"frequency_cm-1": 89, "symmetry": "A2g", "relative_intensity": null, "raman_active": false, "kinetic_energy": "Cu 97%"}, {"frequency_cm-1": 92, "symmetry": "Eu (⊥ c)", "relative_intensity": 6, "raman_active": false, "kinetic_energy": "Cu 57%, La 38%"}, {"frequency_cm-1": 94, "symmetry": "A1u", "relative_intensity": null, "raman_active": false, "kinetic_energy": "Cu 97%"}, {"frequency_cm-1": 95, "symmetry": "Eg", "relative_intensity": null, "raman_active": true, "kinetic_energy": "Cu 71%, La 19%"}, {"frequency_cm-1": 99, "symmetry": "A2g", "relative_intensity": null, "raman_active": false, "kinetic_energy": "La 98%"}, {"frequency_cm-1": 100, "symmetry": "A1g", "relative_intensity": null, "raman_active": true, "kinetic_energy": "Cu 91%"}, {"frequency_cm-1": 105, "symmetry": "Eg", "relative_intensity": null, "raman_active": true, "kinetic_energy": "Cu 89%"}, {"frequency_cm-1": 109, "symmetry": "Eu (⊥ c)", "relative_intensity": 0, "raman_active": false, "kinetic_energy": "Cu 80%, La 15%"}, {"frequency_cm-1": 110, "symmetry": "A1g", "relative_intensity": null, "raman_active": true, "kinetic_energy": "Cu 98%"}, {"frequency_cm-1": 135, "symmetry": "Eg", "relative_intensity": null, "raman_active": true, "kinetic_energy": "La 64%, Cu 32%"}, {"frequency_cm-1": 148, "symmetry": "A2u (∥ c)", "relative_intensity": 2, "raman_active": false, "kinetic_energy": "Cu 48%, La 45%"}, {"frequency_cm-1": 197, "symmetry": "A2u (∥ c)", "relative_intensity": 99, "raman_active": false, "kinetic_energy": "S 74%, La 17%", "motion": "stretches Cu–S"}, {"frequency_cm-1": 207, "symmetry": "Eu (⊥ c)", "relative_intensity": 100, "raman_active": false, "kinetic_energy": "S 72%, Cu 22%", "motion": "stretches Cu–S"}, {"frequency_cm-1": 233, "symmetry": "Eg", "relative_intensity": null, "raman_active": true, "kinetic_energy": "S 80%, Cu 20%", "motion": "stretches Cu–S"}, {"frequency_cm-1": 244, "symmetry": "Eu (⊥ c)", "relative_intensity": 61, "raman_active": false, "kinetic_energy": "S 88%", "motion": "stretches Cu–S"}, {"frequency_cm-1": 254, "symmetry": "Eg", "relative_intensity": null, "raman_active": true, "kinetic_energy": "S 88%", "motion": "stretches Cu–S"}, {"frequency_cm-1": 259, "symmetry": "A2u (∥ c)", "relative_intensity": 26, "raman_active": false, "kinetic_energy": "S 87%", "motion": "stretches Cu–S"}, {"frequency_cm-1": 267, "symmetry": "A1g", "relative_intensity": null, "raman_active": true, "kinetic_energy": "S 91%", "motion": "stretches Cu–S"}, {"frequency_cm-1": 285, "symmetry": "Eg", "relative_intensity": null, "raman_active": true, "kinetic_energy": "S 98%", "motion": "stretches Cu–S"}, {"frequency_cm-1": 286, "symmetry": "A2g", "relative_intensity": null, "raman_active": false, "kinetic_energy": "S 96%", "motion": "stretches Cu–S"}, {"frequency_cm-1": 302, "symmetry": "Eu (⊥ c)", "relative_intensity": 1, "raman_active": false, "kinetic_energy": "S 100%", "motion": "stretches Cu–S"}, {"frequency_cm-1": 319, "symmetry": "A1g", "relative_intensity": null, "raman_active": true, "kinetic_energy": "S 97%", "motion": "stretches Cu–S"}, {"frequency_cm-1": 323, "symmetry": "A1u", "relative_intensity": null, "raman_active": false, "kinetic_energy": "S 97%", "motion": "stretches Cu–S"}]}, "ground_state": {"method": "r²SCAN", "program": "dft", "energy_above_hull_meV_per_atom": 38, "magnetic_order": "none"}, "notes_on_the_results": {"notes": ["The second strongest line, at 197 cm⁻¹, is 99% as strong as the strongest, so a small error could make them change places.", "The Born charges, as means over directions and each element's atoms, are 4.59 for La, 0.67 for Cu and −2.20 for S. A line's dipole needn't follow from the mean Born charges, since their principal values run from 3.92 to 5.93 for La and from −2.76 to −1.31 for S."]}, "run_times": {"this_property": ["r²SCAN DFPT Γ-point phonons, permittivity and Born charges with their ground state (14 atoms, 4×4×4 k-mesh, further k-points of its own for the field's response): 70 s on 16 vCPUs (Intel Xeon)."]}}